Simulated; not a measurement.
{"series": "Selective deposition: Mo(NtBu)₂(NMe₂)₂ [bis(tert-butylimido)bis(dimethylamido)molybdenum] on a layer of Si(nPr)(OMe)₃ [trimethoxy(propyl)silane] on each surface", "what_changes": "the surface", "about": "These values are gathered from the members' own records, and the series may have further members that aren't given here. A pair of members is compared in the methods that have both. The methods disagree on it if two put it in opposite orders, each by more than any stated margin, and it's otherwise too close to tell if one is within that margin. Signs are counted likewise. A percentage is null where the mean size is within the margin. Agreement between methods doesn't show that they're right.", "quantities": [{"quantity": "the whole precursor's adsorption energy on the full layer, in eV", "methods_and_checks": ["Plane-wave PAW DFT on slabs in the DFT code. Learned potentials proposed the structures, r²SCAN+rVV10 converged them, and any other method is a single point on those. Energies have no zero-point terms. Each member has the fastest of its searched reactions, by transition-state theory at 250 °C and 10 Pa, so the sort can change along the series. A product can fall back until its by-product leaves, or until a further step uses it up, which is assumed to take a second. An H atom that splits off an arriving molecule on a metal is assumed not to return. The layer is one packing in a small periodic cell, on an ideal slab, and a missing molecule repeats in every cell. A real layer has a range of gaps, and boundaries and dirt, and can spread aside to make room. A co-reactant can also change it, as by hydrolysing a silane's remaining ligands. So these numbers don't say whether a real film grows. No barrier in a layer has been checked against a measurement. Forty cases on layers were searched again, from another seed and with twice the effort. In r²SCAN+rVV10, 76 bound states moved by 0.06 eV on average (5% of the binding), and three were lower by 0.2 to 0.9 eV. 126 reactions' tops moved by 0.15 eV (13% of their mean distance from the gas's level): 12 were lower by 0.2 to 1.3 eV, and 14 higher by 0.2 to 1.0. So the fastest rate at 250 °C moved over a hundredfold on 17 of 75 faces. Both searches share their potentials and their rules for sites, and can miss the same path. These are calculated steps on ideal slabs, and no forecast of whether or where a film grows, even where the methods agree. A rule that we built on such steps called 22 of 50 published cases of selective deposition rightly (44%), where always saying “no selectivity” gets 25."], "members": [{"member": "amorphous SiO₂ with 4.1 OH per nm²", "r²SCAN+rVV10": -0.82, "rev-vdW-DF2": -0.69, "optB88-vdW": -1.12, "HSE06-D3(BJ)": -0.81, "ωB97M-V": -0.96}, {"member": "bare Mo(110)", "r²SCAN+rVV10": -0.9, "rev-vdW-DF2": -0.77, "optB88-vdW": -1.16}, {"member": "bare TiN(100)", "r²SCAN+rVV10": -0.72, "rev-vdW-DF2": -0.61, "optB88-vdW": -0.95}, {"member": "bare W(110)", "r²SCAN+rVV10": -0.9, "rev-vdW-DF2": -0.76, "optB88-vdW": -1.17}], "agreement": {"margin": 0.1, "all methods": {"on_each_member's_sign": {"agree": 4, "disagree": 0}, "on_each_pair's_order": {"agree": 2, "disagree": 0, "too_close_to_tell": 4}}, "rev-vdW-DF2 against r²SCAN+rVV10": {"on_each_member's_sign": {"agree": 4, "disagree": 0}, "on_each_pair's_order": {"agree": 2, "disagree": 0, "too_close_to_tell": 4}, "mean_difference": 0.128, "mean_absolute_difference_as_percent_of_the_mean_size": 15.3, "mean_absolute_difference_in_changes_between_members_as_percent_of_their_mean_size": 14.5}, "optB88-vdW against r²SCAN+rVV10": {"on_each_member's_sign": {"agree": 4, "disagree": 0}, "on_each_pair's_order": {"agree": 2, "disagree": 0, "too_close_to_tell": 4}, "mean_difference": -0.265, "mean_absolute_difference_as_percent_of_the_mean_size": 31.7, "mean_absolute_difference_in_changes_between_members_as_percent_of_their_mean_size": 35.5}}}, {"quantity": "the energy of the fastest reaction's top on the full layer, from the reactants, in eV"}, {"quantity": "the whole precursor's adsorption energy on the layer with one molecule missing, in eV", "methods_and_checks": ["Plane-wave PAW DFT on slabs in the DFT code. Learned potentials proposed the structures, r²SCAN+rVV10 converged them, and any other method is a single point on those. Energies have no zero-point terms. Each member has the fastest of its searched reactions, by transition-state theory at 250 °C and 10 Pa, so the sort can change along the series. A product can fall back until its by-product leaves, or until a further step uses it up, which is assumed to take a second. An H atom that splits off an arriving molecule on a metal is assumed not to return. The layer is one packing in a small periodic cell, on an ideal slab, and a missing molecule repeats in every cell. A real layer has a range of gaps, and boundaries and dirt, and can spread aside to make room. A co-reactant can also change it, as by hydrolysing a silane's remaining ligands. So these numbers don't say whether a real film grows. No barrier in a layer has been checked against a measurement. Forty cases on layers were searched again, from another seed and with twice the effort. In r²SCAN+rVV10, 76 bound states moved by 0.06 eV on average (5% of the binding), and three were lower by 0.2 to 0.9 eV. 126 reactions' tops moved by 0.15 eV (13% of their mean distance from the gas's level): 12 were lower by 0.2 to 1.3 eV, and 14 higher by 0.2 to 1.0. So the fastest rate at 250 °C moved over a hundredfold on 17 of 75 faces. Both searches share their potentials and their rules for sites, and can miss the same path. These are calculated steps on ideal slabs, and no forecast of whether or where a film grows, even where the methods agree. A rule that we built on such steps called 22 of 50 published cases of selective deposition rightly (44%), where always saying “no selectivity” gets 25."], "members": [{"member": "amorphous SiO₂ with 4.1 OH per nm²", "r²SCAN+rVV10": -0.98, "rev-vdW-DF2": -0.85, "optB88-vdW": -1.36, "HSE06-D3(BJ)": -1.0, "ωB97M-V": -1.09}, {"member": "bare Mo(110)", "note": "It binds more strongly beyond a barrier to its entry.", "r²SCAN+rVV10": -1.23, "rev-vdW-DF2": -1.05, "optB88-vdW": -1.45}, {"member": "bare TiN(100)", "r²SCAN+rVV10": -1.28, "rev-vdW-DF2": -0.38, "optB88-vdW": -0.91}, {"member": "bare W(110)", "r²SCAN+rVV10": -1.95, "rev-vdW-DF2": -1.35, "optB88-vdW": -1.64}], "agreement": {"margin": 0.1, "all methods": {"on_each_member's_sign": {"agree": 4, "disagree": 0}, "on_each_pair's_order": {"agree": 3, "disagree": 1, "too_close_to_tell": 2}}, "rev-vdW-DF2 against r²SCAN+rVV10": {"on_each_member's_sign": {"agree": 4, "disagree": 0}, "on_each_pair's_order": {"agree": 4, "disagree": 1, "too_close_to_tell": 1}, "mean_difference": 0.452, "mean_absolute_difference_as_percent_of_the_mean_size": 33.3, "mean_absolute_difference_in_changes_between_members_as_percent_of_their_mean_size": 92.2}, "optB88-vdW against r²SCAN+rVV10": {"on_each_member's_sign": {"agree": 4, "disagree": 0}, "on_each_pair's_order": {"agree": 3, "disagree": 1, "too_close_to_tell": 2}, "mean_difference": 0.02, "mean_absolute_difference_as_percent_of_the_mean_size": 23.5, "mean_absolute_difference_in_changes_between_members_as_percent_of_their_mean_size": 93.9}}}, {"quantity": "the energy of the fastest reaction's top on the layer with one molecule missing, from the reactants, in eV"}]}